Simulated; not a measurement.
{"film": "amorphous In–Ga–Zn oxide (In:Ga:Zn = 2:1:3)", "defect": "an oxygen vacancy", "series": "Oxygen vacancies in amorphous In–Ga–Zn oxide (In:Ga:Zn = 2:1:3), from site to site", "method": "Plane-wave PAW DFT in our DFT code, at the one k-point (¼, ¼, ¼) and at the film's own fixed lattice. r²SCAN found the structures, with the middle of a smooth cutoff at 330 eV in the searches and then at 540 eV. HSE06, DD-PBE0 and HISS are single points at those structures, at 510 eV. DD-PBE0 has 1/ε∞ = 0.26 of exact exchange, by the film's calculated ε∞, and HISS is a double range-separated hybrid. An even number of electrons was relaxed without spin, and then tested for a lower magnetic state in r²SCAN, but in the hybrids only at saddles with a narrow gap. \"HSE06, relaxed\" is no single point, but has each structure converged again in HSE06. At each charge DFT relaxed starting structures about the site, and for a full shell that stayed there a learned potential proposed more. The lowest form at the site was taken, which needn't be the lowest in the cell. Where hops were searched, it then settled, step by step, into any lower minimum that it reaches with its electrons kept, either over less than 0.2 eV or, if that minimum is no hop away, by a way no higher than its lowest hop. Values are for the settled form unless they say otherwise. A vacancy lies at that O site of the perfect film which is left over when all O are matched to those by the least movement, so it can move while trapped electrons stay on some of the same metals. An ionised one often settles at another site, and its main level then includes that move. Annealing, which wasn't done, would let an ionised one find lower sites and the glass close up further about it, and so raise its levels. A hop moves an O or H by over 1.5 Å to another site, or changes what an H is bonded to. It keeps any trapped electrons at every minimum and saddle on its way, and in r²SCAN has a barrier back of at least 0.15 eV. Its barrier is r²SCAN's highest saddle over the start, with no zero-point energy or correction for images. Where it has several, those within 0.1 eV of that one were tested too, and some lower ones, as where its prefactor is large. Its rate adds the waiting time over any of them that lengthens the wait by a quarter or more in some method. An untested one may still be the slowest. A rate is along that one way, and counts no time in any minimum but the start. A hop's end may fall further. A single hop may be undone, so these aren't the activation energies of diffusion. Climbing-image nudged elastic bands (NEBs) ran towards the likeliest neighbouring minima. A saddle was sought at each hump, and any that converged was relaxed down both sides, until saddles, or NEBs with no hump, joined the two ends, or a few rounds had run. The lowest hops found are given, with each sort of end in turn. Rates are from harmonic transition-state theory with quantum modes and no thermal expansion, times Skodje and Truhlar's tunnelling factor for a parabolic barrier. A prefactor is one saddle's rate divided by exp(−barrier/kT), so it includes the zero-point energy, which the barrier leaves out. Every method's rate has r²SCAN's prefactor, in which any other mode within 15 cm⁻¹ of zero counts as 15. The modes are the whole cell's, at the lower cutoff. Structures and charges are r²SCAN's. In, Ga and Zn count as bonded to O within 2.65, 2.35 and 2.5 Å, and to H within 2.45, 2.2 and 2.25. A bond to O is broken or made if it passes that by 0.15 Å on both sides. Coordinates are in Å from the O, the vacant site, the H or the middle of two H.", "film's_making": "The film is modelled by 7 cubic, periodic and stoichiometric cells of 162 atoms, with no surface and no hydrogen of their own. A learned potential cooled each from a melt, at 10 K/ps from 1,900 to 700 K, at no pressure. 3 more of this film's cells were dropped for beginning to crystallise. r²SCAN relaxed the cells to zero pressure, though a cube keeps a shear stress of about 1 GPa, and aged them: it put a vacancy (neutral, and +2) or a proton at each O, or a hydride beside each metal atom, relaxed, undid that and relaxed again, and kept any form that was over 0.04 eV lower with no O–O or metal–metal bond. A wider search can still find lower ones. A sputtered or ALD film isn't made so, and its structure may differ.", "known_errors": "At 34 sites r²SCAN's search was repeated with twice the effort and another seed. Of their 50 lowest barriers, 37 stayed within 0.05 eV. The rest moved by a median of 24%, and three several-fold, mostly as the defect began in another form. At the full cutoff and with opposite finite differences, 12 hops' r²SCAN prefactors moved by 0.08 of a decade (root mean square; 20%), but the harmonic approximation itself wasn't tested. Converged again in cells eight times as large, in r²SCAN at the lower cutoff, 61 barriers moved by 0.10 eV (root mean square; 12% of their mean), and most where the defect rearranges the film widely. Nine more had saddles whose filled level lay over r²SCAN's conduction edge or within 0.3 eV of it, and at least four of those ionised. Even with their electrons kept at the defect, the nine fell by 25% on average (17% in HSE06 at those structures), and two by over 75%. At the same structures, 31 r²SCAN barriers differed in VASP by 0.05 eV (root mean square; 6%). Against the RPA at the same structures, 36 barriers of defects with H were on average 12% lower in r²SCAN, and 7 to 8% in HSE06 and DD-PBE0, while HISS's scattered by 12%. For 24 of bare vacancies, the root mean square difference was 5% in HSE06 and DD-PBE0, 10% in r²SCAN and 14% in HISS. ", "lab_check": "We found no measured barrier or rate that is known to be this defect's, so these values are unchecked. Models of films' anneals and transistors' drift that were built on like calculations have missed their tests against measurements.", "cell": {"atoms": "In24 Ga12 Zn36 O90", "side_Å": 12.56, "film's_density_g/cm³": 6.06}, "site": "cell 6, site 136 (InZn3), an O that was chosen at random, apart from its cell's others", "charges": [{"charge": "+2", "start": {"vacant_O_site_in_the_perfect_film,_which_isn't_the_chosen_one": {"its_metals_(and_how_many_O_each_has)": "Ga at 1.91 Å (4 O), In at 2.16 Å (6 O), In at 2.19 Å (6 O), In at 2.30 Å (6 O)", "Bader_charge_e": -1.31, "electron's_potential_energy_over_the_mean_at_O_eV": 0.13}}, "search": "26 relaxations at neighbouring places, 55 NEBs and 67 saddles, after pooling with another search in this cell", "hops": [{"hop": "the vacancy moves", "saddles_on_the_way": 3, "film's_change": {"furthest_move": "O by 2.18 Å", "move_over_0.5_Å": "5 O, 1 Zn and 2 In", "bonds_broken": "2 In–O, 1 Ga–O and 4 Zn–O", "bonds_made": "3 In–O, 3 Ga–O and 2 Zn–O"}, "saddle": {"its_unstable_mode_moves_most": "O", "moving_O's_metals": "Zn at 1.88 Å (4 O), In at 2.04 Å (5 O)", "atoms_within_3.5_Å_of_the_moving_O_xyz": "O 0.00 0.00 0.00; Zn 1.87 0.09 -0.21; In -1.18 1.16 1.19; O 1.58 -0.17 -2.21; Ga -0.20 0.10 -2.77; O -1.64 -0.41 2.55; O -3.03 -0.57 -0.28; O 2.24 2.14 0.19; O -0.70 3.04 0.42; O -0.80 -1.64 -2.61; Zn 0.74 -2.94 1.14; Zn -2.51 -1.59 1.30; O 0.38 1.54 2.87; Ga 0.84 3.18 -0.57; O -1.72 1.16 -2.66; O 0.86 -3.16 -0.82; O -1.34 -3.04 0.88; In -1.24 -3.02 -1.18; Zn 1.44 -2.13 -2.38", "imaginary_wavenumber_cm⁻¹": 99}, "end": {"metals_about_the_emptied_site": "In2Zn2"}, "end_over_the_start_eV": {"r²SCAN": 0.58, "HSE06": 0.66, "DD-PBE0": 0.68, "HISS": 0.91, "HSE06, relaxed": 0.66}, "barrier_eV": {"r²SCAN": 0.97, "HSE06": 1.01, "DD-PBE0": 1.02, "HISS": 1.16, "HSE06, relaxed": 0.99}, "barrier's_range_across_methods": {"eV": 0.18, "percent_of_their_mean": 18}, "zero-point_change_eV": -0.02, "rates": {"100 °C": {"prefactor_THz": 74.0, "log10_of_the_rate_per_second": {"r²SCAN": 0.7, "HSE06": 0.2, "DD-PBE0": 0.0, "HISS": -1.8, "HSE06, relaxed": 0.5}, "range_in_decades": 2.5}, "250 °C": {"prefactor_THz": 71.0, "log10_of_the_rate_per_second": {"r²SCAN": 4.5, "HSE06": 4.1, "DD-PBE0": 4.0, "HISS": 2.7, "HSE06, relaxed": 4.3}, "range_in_decades": 1.8}, "400 °C": {"prefactor_THz": 70.0, "log10_of_the_rate_per_second": {"r²SCAN": 6.6, "HSE06": 6.3, "DD-PBE0": 6.2, "HISS": 5.2, "HSE06, relaxed": 6.4}, "range_in_decades": 1.4}}}, {"hop": "the vacancy moves", "saddles_on_the_way": 3, "film's_change": {"furthest_move": "O by 2.57 Å", "move_over_0.5_Å": "6 O, 1 Zn and 1 Ga", "bonds_broken": "2 In–O, 1 Ga–O and 4 Zn–O", "bonds_made": "3 In–O, 3 Ga–O and 2 Zn–O"}, "saddle": {"its_unstable_mode_moves_most": "O", "moving_O's_metals": "Zn at 1.88 Å (4 O), In at 2.01 Å (5 O), Zn at 2.24 Å (5 O)", "atoms_within_3.5_Å_of_the_moving_O_xyz": "O 0.00 0.00 0.00; Zn -0.58 0.81 1.60; In -0.04 -1.23 -1.59; Zn 2.14 -0.48 0.44; O 2.29 -0.22 -1.59; In -2.48 1.40 -0.94; O 1.67 -1.77 1.85; O 0.44 2.47 1.81; O -3.16 -0.40 -0.18; O -2.28 2.10 1.05; Zn -2.78 -1.10 1.59; O 1.52 2.79 -1.18; In 1.45 1.38 -2.80; Zn 2.07 2.66 0.87; O -1.39 -2.31 2.21", "imaginary_wavenumber_cm⁻¹": 100}, "end": {"metals_about_the_emptied_site": "In2Zn2"}, "end_over_the_start_eV": {"r²SCAN": 0.79, "HSE06": 0.94, "DD-PBE0": 0.96, "HISS": 1.17, "HSE06, relaxed": 0.93}, "barrier_eV": {"r²SCAN": 1.32, "HSE06": 1.47, "DD-PBE0": 1.49, "HISS": 1.72, "HSE06, relaxed": 1.46}, "barrier's_range_across_methods": {"eV": 0.4, "percent_of_their_mean": 27}, "zero-point_change_eV": -0.05, "other_saddles_that_slow_it": [{"over_r²SCAN's_highest_eV": {"r²SCAN": -0.02, "HSE06": -0.04, "DD-PBE0": -0.04, "HISS": -0.07}, "imaginary_wavenumber_cm⁻¹": 55, "zero-point_change_eV": -0.03, "prefactor_THz": {"100 °C": 4.3, "250 °C": 3.8, "400 °C": 3.6}}, {"over_r²SCAN's_highest_eV": {"r²SCAN": -0.06, "HSE06": -0.06, "DD-PBE0": -0.07, "HISS": -0.06}, "imaginary_wavenumber_cm⁻¹": 124, "zero-point_change_eV": -0.05, "prefactor_THz": {"100 °C": 16.0, "250 °C": 13.0, "400 °C": 12.0}}], "rates": {"100 °C": {"prefactor_THz": 17.0, "log10_of_the_rate_per_second": {"r²SCAN": -5.1, "HSE06": -6.9, "DD-PBE0": -7.2, "HISS": -10.2, "HSE06, relaxed": -6.9}, "range_in_decades": 5.1}, "250 °C": {"prefactor_THz": 14.0, "log10_of_the_rate_per_second": {"r²SCAN": -0.1, "HSE06": -1.4, "DD-PBE0": -1.6, "HISS": -3.7, "HSE06, relaxed": -1.4}, "range_in_decades": 3.6}, "400 °C": {"prefactor_THz": 13.0, "log10_of_the_rate_per_second": {"r²SCAN": 2.6, "HSE06": 1.6, "DD-PBE0": 1.5, "HISS": -0.2, "HSE06, relaxed": 1.7}, "range_in_decades": 2.8}}, "notes": ["Its rates count the other saddles given too, while the barrier and the prefactor beside them are those of r²SCAN's highest alone. A height over it is from single points at both saddles, as the search left them, with spin tested only at a narrow gap. Relaxed HSE06 takes HSE06's."]}, {"hop": "the vacancy moves", "saddles_on_the_way": 3, "film's_change": {"furthest_move": "O by 2.76 Å", "move_over_0.5_Å": "4 O, 1 Ga and 1 In", "bonds_broken": "1 In–O, 2 Ga–O and 5 Zn–O", "bonds_made": "3 In–O, 2 Ga–O and 2 Zn–O"}, "saddle": {"its_unstable_mode_moves_most": "O", "moving_O's_metals": "Zn at 1.98 Å (4 O), In at 2.07 Å (5 O)", "atoms_within_3.5_Å_of_the_moving_O_xyz": "O 0.00 0.00 0.00; Zn -0.49 1.91 0.10; In 0.89 -0.80 -1.68; O -2.31 1.39 -0.62; Zn 1.76 0.49 2.17; In -2.86 -0.56 0.17; O 0.05 0.29 2.98; O 1.81 -2.46 -0.42; Zn -0.65 -1.44 2.66; O -0.11 0.08 -3.27; O 0.77 3.10 -0.77; Zn 3.24 -1.00 -0.03; In -0.27 -3.38 -0.40; In -1.99 0.79 -2.67; Zn -1.57 1.52 2.66; O -0.15 -3.05 1.65", "imaginary_wavenumber_cm⁻¹": 104}, "end": {"metals_about_the_emptied_site": "InZn3"}, "end_over_the_start_eV": {"r²SCAN": 0.9, "HSE06": 1.02, "DD-PBE0": 1.03, "HISS": 1.13, "HSE06, relaxed": 1.03}, "barrier_eV": {"r²SCAN": 1.53, "HSE06": 1.68, "DD-PBE0": 1.7, "HISS": 1.9, "HSE06, relaxed": 1.68}, "barrier's_range_across_methods": {"eV": 0.38, "percent_of_their_mean": 22}, "zero-point_change_eV": -0.02, "other_saddles_that_slow_it": [{"over_r²SCAN's_highest_eV": {"r²SCAN": -0.1, "HSE06": -0.07, "DD-PBE0": -0.07, "HISS": -0.06}, "imaginary_wavenumber_cm⁻¹": 116, "zero-point_change_eV": -0.04, "prefactor_THz": {"100 °C": 9.4, "250 °C": 8.1, "400 °C": 7.6}}], "rates": {"100 °C": {"prefactor_THz": 6.8, "log10_of_the_rate_per_second": {"r²SCAN": -7.8, "HSE06": -9.9, "DD-PBE0": -10.1, "HISS": -12.9, "HSE06, relaxed": -9.9}, "range_in_decades": 5.1}, "250 °C": {"prefactor_THz": 6.2, "log10_of_the_rate_per_second": {"r²SCAN": -1.9, "HSE06": -3.5, "DD-PBE0": -3.6, "HISS": -5.6, "HSE06, relaxed": -3.4}, "range_in_decades": 3.7}, "400 °C": {"prefactor_THz": 6.0, "log10_of_the_rate_per_second": {"r²SCAN": 1.3, "HSE06": 0.1, "DD-PBE0": 0.0, "HISS": -1.6, "HSE06, relaxed": 0.1}, "range_in_decades": 2.9}}, "notes": ["Its rates count the other saddle given too, while the barrier and the prefactor beside them are those of r²SCAN's highest alone. A height over it is from single points at both saddles, as the search left them, with spin tested only at a narrow gap. Relaxed HSE06 takes HSE06's."]}, {"hop": "the vacancy moves", "saddles_on_the_way": 2, "film's_change": {"furthest_move": "O by 2.92 Å", "move_over_0.5_Å": "6 O, 2 Ga and 2 Zn", "bonds_broken": "1 In–O, 1 Ga–O and 3 Zn–O", "bonds_made": "2 In–O, 2 Ga–O and 2 Zn–O"}, "saddle": {"its_unstable_mode_moves_most": "O", "moving_O's_metals": "Ga at 2.01 Å (5 O), In at 2.08 Å (5 O), In at 2.62 Å (6 O)", "atoms_within_3.5_Å_of_the_moving_O_xyz": "O 0.00 0.00 0.00; Ga 0.99 -1.20 -1.27; In -1.92 -0.79 0.03; Ga 0.38 1.80 -1.48; O 1.79 0.52 -1.67; O -0.56 -2.30 -1.05; In 1.15 1.62 1.72; O 0.41 2.72 0.16; In -0.12 -1.00 2.67; O -2.58 1.12 0.86; O 1.90 -0.22 2.51; O -2.02 -1.67 2.02; O -0.55 1.02 3.18; O -1.37 2.62 -1.79; O 2.51 -2.30 -0.64", "imaginary_wavenumber_cm⁻¹": 161}, "end": {"metals_about_the_emptied_site": "In2Ga"}, "end_over_the_start_eV": {"r²SCAN": 0.91, "HSE06": 1.01, "DD-PBE0": 1.03, "HISS": 1.24, "HSE06, relaxed": 1.01}, "barrier_eV": {"r²SCAN": 1.54, "HSE06": 1.67, "DD-PBE0": 1.7, "HISS": 2.03, "HSE06, relaxed": 1.67}, "barrier's_range_across_methods": {"eV": 0.49, "percent_of_their_mean": 29}, "zero-point_change_eV": -0.08, "rates": {"100 °C": {"prefactor_THz": 82.0, "log10_of_the_rate_per_second": {"r²SCAN": -6.9, "HSE06": -8.7, "DD-PBE0": -9.0, "HISS": -13.6, "HSE06, relaxed": -8.6}, "range_in_decades": 6.6}, "250 °C": {"prefactor_THz": 57.0, "log10_of_the_rate_per_second": {"r²SCAN": -1.1, "HSE06": -2.4, "DD-PBE0": -2.6, "HISS": -5.8, "HSE06, relaxed": -2.3}, "range_in_decades": 4.7}, "400 °C": {"prefactor_THz": 48.0, "log10_of_the_rate_per_second": {"r²SCAN": 2.1, "HSE06": 1.2, "DD-PBE0": 1.0, "HISS": -1.5, "HSE06, relaxed": 1.2}, "range_in_decades": 3.7}}}]}, {"charge": "0", "start": {"vacant_O_site_in_the_perfect_film": {"its_metals_(and_how_many_O_each_has)": "Zn at 1.98 Å (4 O), Zn at 2.00 Å (5 O), Zn at 2.05 Å (5 O), In at 2.14 Å (6 O)", "Bader_charge_e": -1.28, "electron's_potential_energy_over_the_mean_at_O_eV": 0.01}, "trapped_electrons": {"of_the_highest_filled_level": "In with 4 O has 18% (and gains 0.77 e), Zn with 3 O has 10% (and gains 0.24 e), Zn with 4 O has 8% (and gains 0.17 e)", "closest_of_those_metals": "In–Zn at 2.81 Å, against 3.40 in the perfect film"}}, "search": "14 relaxations at neighbouring places, 20 NEBs and 16 saddles", "ionising": "It can give electrons to the conduction band. In r²SCAN the lowest such way found has its top 0.33 eV over the start. That is only an upper bound, and has no rate, since the band lies well over its true edge at this k-point. That way is lower than any hop that was found at this charge, so in r²SCAN it would probably ionise first.", "hops": [{"hop": "the vacancy moves", "saddles_on_the_way": 1, "film's_change": {"furthest_move": "O by 3.16 Å", "move_over_0.5_Å": "1 O, 2 Zn and 1 In", "bonds_broken": "2 In–O and 3 Zn–O", "bonds_made": "2 In–O and 5 Zn–O"}, "saddle": {"its_unstable_mode_moves_most": "O", "moving_O's_metals": "Zn at 1.93 Å (4 O), Zn at 2.13 Å (4 O), In at 2.23 Å (5 O), In at 2.32 Å (4 O)", "atoms_within_3.5_Å_of_the_moving_O_xyz": "O 0.00 0.00 0.00; Zn -0.49 -1.37 -1.27; Zn -1.96 0.40 0.72; In 2.19 -0.01 -0.42; In 0.30 -1.23 1.94; O 1.41 -2.04 -1.01; O 2.26 -0.28 1.66; O -1.54 2.31 1.06; Zn -1.59 2.33 -0.98; O -2.70 0.68 -1.15; O -0.71 0.25 3.21; O -0.86 -0.79 -3.22", "imaginary_wavenumber_cm⁻¹": 92}, "end": {"trapped_electrons": {"of_the_highest_filled_level": "In with 4 O has 25% (and gains 0.76 e), In with 5 O has 9% (and gains 0.28 e)", "closest_of_those_metals": "In–In at 3.07 Å, against 3.47 in the perfect film"}, "metals_about_the_emptied_site": "In2Zn2"}, "end_over_the_start_eV": {"r²SCAN": -0.67, "HSE06": -0.68, "DD-PBE0": -0.67, "HISS": -0.69, "HSE06, relaxed": -0.67}, "barrier_eV": {"r²SCAN": 1.07, "HSE06": 1.25, "DD-PBE0": 1.31, "HISS": 1.55, "HSE06, relaxed": 1.28}, "barrier's_range_across_methods": {"eV": 0.47, "percent_of_their_mean": 37}, "zero-point_change_eV": -0.02, "rates": {"100 °C": {"prefactor_THz": 16.0, "log10_of_the_rate_per_second": {"DD-PBE0": -4.5, "HISS": -7.7}, "range_in_decades": 3.1}, "250 °C": {"prefactor_THz": 15.0, "log10_of_the_rate_per_second": {"DD-PBE0": 0.5, "HISS": -1.7}, "range_in_decades": 2.2}, "400 °C": {"prefactor_THz": 15.0, "log10_of_the_rate_per_second": {"DD-PBE0": 3.3, "HISS": 1.6}, "range_in_decades": 1.7}}, "notes": ["At the saddle, in r²SCAN, HSE06 and relaxed HSE06, the highest filled level lies over the conduction edge or within 0.3 eV of it, so in a larger cell the band may take its electrons."]}]}], "note_on_the_runs": "A run of rough relaxations has up to four, with the time of all and the steps of the longest.", "run_times": ["rough r²SCAN relaxations of a search, in our DFT code, 14 runs (161 atoms): 102 to 411 s each on 8 vCPUs (AMD EPYC, Intel Xeon).", "rough r²SCAN bands, with their saddles and descents, in our DFT code, 75 runs (161 atoms): 85 to 1,359 s each on 8 vCPUs (AMD EPYC, Intel Xeon).", "a rough r²SCAN saddle and its descents, in our DFT code, 3 runs (161 atoms): 345 to 381 s each on 4 vCPUs (AMD EPYC 9755).", "r²SCAN saddle search and single point, in our DFT code, 6 runs (161 atoms): 330 to 1,409 s each on 8 vCPUs (Intel Xeon).", "single points in HSE06, DD-PBE0, HISS, with the search for lower states, in our DFT code, 10 runs (161 atoms): 37 to 118 s each on one H100.", "HSE06 saddle search and single point, in our DFT code, 5 runs (161 atoms): 27 to 34 s each on one H100.", "r²SCAN relaxation and single point, in our DFT code, 5 runs (161 atoms): 290 to 1,271 s each on 8 vCPUs (Intel Xeon).", "HSE06 relaxation and single point, in our DFT code, 5 runs (161 atoms): 21 to 26 s each on one H100.", "the whole cell's rough r²SCAN force constants, by finite differences, in our DFT code, 10 runs (161 atoms): 155 to 214 s each on one H100.", "single points in r²SCAN, HSE06, DD-PBE0, HISS, with the search for lower states, in our DFT code, 5 runs (161 atoms): 42 to 59 s each on one H100."]}